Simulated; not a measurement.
{"formula": "ZrAs2O7", "space_group": "Pnnm", "property": "Bader charges", "method": {"name": "r²SCAN, with Bader's analysis of the density", "program": "our DFT code", "known_error": "In our tests on over 100 crystals, our DFT code's and VASP's mean charges of an element differed by 0.01 e in the median, and by about 0.3 e at most, in perchlorates, where our DFT code's match a calculation with all the electrons."}, "notes": ["A Bader charge is not an oxidation state: in a salt it's usually smaller, and in an alloy it also counts how the atoms share the space.", "Our own script averages the atoms' charges, and gives any maximum of the density on a bond between two like atoms of a non-metal or metalloid to those atoms.", "The remaining notes are on the crystal's structure and ground state.", "The gap in r²SCAN is typically 20 to 30% too narrow, by our tests."], "structure": {"cell": {"a": 7.122, "b": 8.847, "c": 5.67}, "sites": [["Zr", "2a", 0, 0, 0], ["As", "4g", 0.1967, 0.3882, 0], ["O", "2c", 0, 0.5, 0], ["O", "4g", 0.1238, 0.2108, 0], ["O", "8h", 0.1868, 0.9297, 0.2563]], "relaxed_in": "r²SCAN", "starting_structure": "a guess, made by putting other elements into another crystal's structure, and relaxing or resizing it with learned potentials"}, "values": {"mean_charges_e": {"Zr": 2.83, "As": 2.99, "O": -1.26}, "mean_basin_volumes_Å3": {"Zr": 10.0, "As": 7.6, "O": 18.1}}, "ground_state": {"method": "r²SCAN", "program": "our DFT code", "energy_above_hull_meV_per_atom": 42, "magnetic_order": "none"}, "notes_on_the_results": {"notes": ["The basins leave out 15% of the cell, where the density is under 0.001 electrons per bohr³.", "The remaining notes are on the crystal's structure and ground state.", "The crystal lies 42 meV per atom above another structure of this formula, one built by analogy with a form of TiAs₂O₇, in space group P2_1/c."]}, "run_times": {"this_property": ["Our DFT code, r²SCAN single point with Bader charges (20 atoms, 120 k-points): 30 s on 4 vCPUs (AMD EPYC)."]}}